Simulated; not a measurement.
{"material": "I-42d CuAlSe₂(101) on P6₃/mmc MoS₂(0001)", "family": "junctions of semiconductors and insulators", "design": {"substrate": "MoS2", "film": "CuAlSe2", "fit": 1}, "method": "One abrupt interface between two stoichiometric slabs in vacuum, at 0 K, with the film strained to the substrate. Indices are on the axes of each space group's standard setting. Each crystal was relaxed beforehand in r²SCAN+rVV10 in VASP. The learned potential PET-MAD ranked its faces and endings, and with D3 chose the arrangement, and but for magnetic metals and some other magnets set the film's thinning and inner displacements and each slab's far face, which DFT holds as they are. r²SCAN+rVV10 in our DFT code (PAW, 480 eV, dipole correction) relaxed up to 6 Å on each side of the interface, and the same atoms of each slab alone, for up to three pairs of endings. The values are those of the pair with the highest work of separation less the cost of its two cuts, which is the potential's less what the bare slabs gain in DFT. Band edges are those of the unstrained bulk crystals in HSE06, plus any spin–orbit shift from r²SCAN in VASP, lined up by the atoms' potentials in each slab's middle, and followed to the interface along any field there.", "check_against_measurements": {"summary": "The valence offsets were compared with published measurements on 103 pairs, whatever face was measured, and the conduction offsets on 40, many of them derived from measured gaps. They were 0.91 and 0.93 eV off (root mean square). Half of the valence offsets were within 0.38 eV, but 19 missed by over 1 eV, and the worst by 3.9 eV. Sorted afterwards, those with a face that is said to be made neutral by a partly filled plane, or with a warning of a field, did no better than predicting no change, and those with a gap of over 6 eV were about 1.2 eV off. The work and the dipole are unchecked. About a fifth of the library was added after this comparison: most of its magnets, ordered alloys and semimetals, every crystal of over 24 atoms, and those with Pr, Nd or a noble gas.", "properties": {"valence offset": {"bar": "missed, with a mean error in a change of 0.92 eV, against a bar of 0.35 and 1.76 for predicting no change", "least_change_taken_as_resolved": "0.95 eV"}, "conduction offset": {"bar": "missed, with a mean error in a change of 0.70 eV, against a bar of 0.35 and 1.42 for predicting no change", "least_change_taken_as_resolved": "0.95 eV"}}}, "known_limit": "Our DFT code often warns that a k-mesh, which is shifted off Γ, lacks the crystal's symmetry. For 107 bulk crystals with that warning, the HSE06 gaps were within 0.1 eV of VASP's. Its effect on the slabs is untested.", "warnings": ["Nothing tests how far the two crystals would react in time, or whether this interface could be grown. Other faces, endings or oxygen contents can give very different values."], "caution": "Some of these results are doubtful; see the notes after them.", "substrate": {"formula": "MoS2", "space_group": "P6_3/mmc", "lattice_lengths_A": [3.175, 3.175, 12.402], "face": "(0001)", "cells_in_the_ending": 1, "outer_planes_before_relaxing": "S, Mo at 1.6 Å", "on_the_relaxed_bare_face": "each element's outermost atom lies at a depth of 0.0 Å for S and 1.6 Å for Mo", "hse06_gap_eV": 1.45, "r2scan_rvv10_gap_without_spin_orbit_coupling_eV": 1.01, "spin_orbit_coupling_included": true, "bare_ionisation_energy_eV": 5.73, "bare_electron_affinity_eV": 4.29}, "film": {"formula": "CuAlSe2", "space_group": "I-42d", "lattice_lengths_A": [5.575, 5.575, 11.013], "face": "(101)", "cells_in_the_ending": 1, "outer_planes_before_relaxing": "Cu, Se at 0.6 Å, Cu at 1.2 Å, Se at 1.9 Å", "on_the_relaxed_bare_face": "each element's outermost atom lies at a depth of 0.0 Å for Se, 0.7 Å for Cu and 2.1 Å for Al", "note": "The lattice lengths are the unstrained crystal's, and the bare levels the strained film's.", "hse06_gap_eV": 2.31, "r2scan_rvv10_gap_without_spin_orbit_coupling_eV": 1.52, "spin_orbit_coupling_included": true, "bare_ionisation_energy_eV": 5.86, "bare_electron_affinity_eV": 3.55}, "fit": "2 cells of CuAlSe₂(101) on 8 of MoS₂(0001), with [010] along [1-100], in 69.8 Å² and 176 atoms; the film is strained by +2.9% and −1.4% in the plane and −0.3% along its normal", "values": {"valence_offset_eV": 0.18, "conduction_offset_eV": 1.04, "work_of_separation_J_per_m2": 0.23, "shortest_distance_across_A": 2.27, "interface_dipole_eV": 0.31, "alignment": "staggered (type II), with the lower conduction edge in MoS₂ and the higher valence edge in CuAlSe₂"}, "standard_errors": {}, "definitions": {"valence_offset_eV": "The film's valence edge less the substrate's.", "conduction_offset_eV": "The film's conduction edge less the substrate's.", "work_of_separation_J_per_m2": "The energy to part the interface into two relaxed slabs, with the film still strained.", "shortest_distance_across_A": "The shortest distance between an atom of the substrate and one of the film.", "interface_dipole_eV": "How far joining raises the film's levels against the substrate's, from where a common vacuum level puts them."}, "search": ["the learned potential PET-MAD, with D3's dispersion, relaxed 32 placings of 2 pairs of endings, and has a work of separation of 0.26 J/m² for this one", "MoS₂ ends, before relaxing and in one cell of its face, in S, Mo at 1.6 Å", "CuAlSe₂ ends, before relaxing and in one cell of its face, in Cu, Se at 0.6 Å, Cu at 1.2 Å, Se at 1.9 Å"], "other_endings": ["in the same DFT with CuAlSe₂ ending in Se, Al at 0.6 Å, Se at 1.2 Å, Al at 1.9 Å, which ranks 0.02 J/m² behind: valence offset −0.47 eV, conduction offset +0.39 eV, dipole −0.11 eV and work of separation 0.22 J/m², with a bare ionisation energy of 6.09 eV for CuAlSe₂ and Se–S nearest across (its joined cell's furthest atom, of Al, moved 0.87 Å)"], "bonding": "shortest distance across 2.27 Å (Cu–S, the film's atom first); contacts within 1.17 times their covalent radii and 0.7 Å of both atoms' shortest: Cu–S 2.9 per nm² at 2.27–2.29 Å", "structure": {"cell_A": [[0.0, 5.499, 0.0], [-12.699, 0.0, 0.0], [0.0, 0.0, 61.44]], "symbols": "S Mo S S Mo S S Mo S S Mo S S Mo S S Mo S S Mo S S Mo S S Mo S S Mo S S Mo S S Mo S S Mo S S Mo S S Mo S S Mo S S Mo S S Mo S S Mo S S Mo S S Mo S S Mo S S Mo S S Mo S S Mo S S Mo S S Mo S S Mo S S Mo S S Mo S S Mo S S Mo S Se Al Se Al Se Cu Se Cu Se Al Se Al Se Cu Se Cu Se Al Se Al Se Cu Se Cu Se Al Se Al Se Cu Se Cu Se Al Se Al Se Cu Se Cu Se Al Se Al Se Cu Se Cu Se Al Se Al Se Cu Se Cu Se Al Se Al Se Cu Se Cu Se Al Se Al Se Cu Se Cu Se Al Se Al Se Cu Se Cu", "substrate_atoms": 96, "positions_from_the_learned_potential_A": [[-7.94, 0.92, 6.8], [-9.53, 1.83, 8.36], [-7.94, 0.92, 9.91], [-9.52, 1.83, 12.96], [-7.94, 0.92, 14.52], [-9.52, 1.83, 16.08], [-7.94, 0.92, 19.17], [-9.52, 1.83, 20.72], [-7.94, 0.92, 22.28], [-9.52, 1.84, 25.31], [-7.91, 0.92, 26.84], [-9.48, 1.88, 28.41], [-9.53, 3.67, 6.8], [-11.11, 4.58, 8.36], [-9.53, 3.67, 9.91], [-11.11, 4.58, 12.96], [-9.52, 3.67, 14.52], [-11.11, 4.58, 16.08], [-9.52, 3.67, 19.17], [-11.11, 4.58, 20.72], [-9.52, 3.67, 22.28], [-11.12, 4.59, 25.29], [-9.51, 3.69, 26.84], [-11.11, 4.56, 28.37], [-4.76, 0.92, 6.8], [-6.35, 1.83, 8.36], [-4.76, 0.92, 9.91], [-6.35, 1.83, 12.96], [-4.76, 0.92, 14.52], [-6.35, 1.83, 16.08], [-4.76, 0.92, 19.17], [-6.35, 1.83, 20.72], [-4.76, 0.92, 22.28], [-6.35, 1.84, 25.26], [-4.76, 0.92, 26.81], [-6.33, 1.84, 28.39], [-6.35, 3.67, 6.8], [-7.94, 4.58, 8.36], [-6.35, 3.67, 9.91], [-7.94, 4.58, 12.96], [-6.35, 3.67, 14.52], [-7.94, 4.58, 16.08], [-6.35, 3.67, 19.17], [-7.94, 4.58, 20.72], [-6.35, 3.67, 22.28], [-7.93, 4.6, 25.27], [-6.35, 3.67, 26.83], [-7.92, 4.6, 28.4], [-1.59, 0.92, 6.8], [-3.18, 1.83, 8.36], [-1.59, 0.92, 9.91], [-3.17, 1.83, 12.96], [-1.59, 0.92, 14.52], [-3.17, 1.83, 16.08], [-1.59, 0.92, 19.17], [-3.17, 1.83, 20.72], [-1.59, 0.92, 22.28], [-3.15, 1.83, 25.27], [-1.58, 0.91, 26.85], [-3.18, 1.81, 28.37], [-3.18, 3.67, 6.8], [-4.76, 4.58, 8.36], [-3.18, 3.67, 9.91], [-4.76, 4.58, 12.96], [-3.17, 3.67, 14.52], [-4.76, 4.58, 16.08], [-3.17, 3.67, 19.17], [-4.76, 4.58, 20.72], [-3.17, 3.67, 22.28], [-4.76, 4.58, 25.27], [-3.18, 3.66, 26.84], [-4.78, 4.61, 28.36], [-11.11, 0.92, 6.8], [-0.0, 1.83, 8.36], [-11.11, 0.92, 9.91], [-0.0, 1.83, 12.96], [-11.11, 0.92, 14.52], [-0.0, 1.83, 16.08], [-11.11, 0.92, 19.17], [-0.0, 1.83, 20.72], [-11.11, 0.92, 22.28], [-12.69, 1.83, 25.3], [-11.11, 0.91, 26.87], [-0.01, 1.83, 28.42], [-0.0, 3.67, 6.8], [-1.59, 4.58, 8.36], [-0.0, 3.67, 9.91], [-1.59, 4.58, 12.96], [-0.0, 3.67, 14.52], [-1.59, 4.58, 16.08], [-0.0, 3.67, 19.17], [-1.59, 4.58, 20.72], [-0.0, 3.67, 22.28], [-1.58, 4.58, 25.31], [-0.01, 3.65, 26.86], [-1.63, 4.57, 28.45], [-0.46, 3.15, 54.64], [-5.11, 1.31, 53.38], [-2.99, 0.37, 53.69], [-1.21, 1.77, 52.9], [-5.6, 3.24, 52.13], [-3.68, 4.69, 51.73], [-1.85, 3.15, 51.0], [-12.62, 4.46, 50.4], [-4.32, 0.42, 49.74], [-2.44, 1.77, 49.14], [-0.53, 0.42, 48.52], [-4.97, 4.52, 47.91], [-3.07, 3.17, 47.29], [-1.14, 4.51, 46.66], [-5.58, 0.4, 46.04], [-3.67, 1.76, 45.42], [-1.74, 0.41, 44.79], [-12.54, 1.77, 44.18], [-4.29, 3.17, 43.56], [-2.38, 4.52, 42.95], [-0.48, 3.17, 42.33], [-4.9, 1.76, 41.7], [-2.98, 0.4, 41.08], [-1.07, 1.76, 40.46], [-5.5, 3.16, 39.83], [-3.6, 4.52, 39.22], [-1.7, 3.17, 38.6], [-12.49, 4.52, 37.99], [-4.23, 0.42, 37.37], [-2.31, 1.76, 36.74], [-0.39, 0.4, 36.12], [-4.84, 4.51, 35.48], [-2.92, 3.16, 34.9], [-1.06, 4.54, 34.25], [-5.47, 0.48, 33.67], [-3.57, 1.84, 32.98], [-1.69, 0.41, 32.36], [-5.87, 4.16, 32.25], [-4.21, 3.03, 31.11], [-2.4, 4.46, 30.6], [-6.81, 0.4, 54.64], [-11.46, 4.06, 53.38], [-9.34, 3.11, 53.69], [-7.56, 4.52, 52.9], [-11.95, 0.49, 52.13], [-10.03, 1.94, 51.73], [-8.2, 0.4, 51.0], [-6.27, 1.71, 50.4], [-10.67, 3.17, 49.74], [-8.79, 4.52, 49.14], [-6.88, 3.17, 48.52], [-11.32, 1.77, 47.91], [-9.42, 0.42, 47.29], [-7.49, 1.76, 46.66], [-11.93, 3.15, 46.04], [-10.02, 4.51, 45.42], [-8.09, 3.16, 44.79], [-6.2, 4.52, 44.18], [-10.64, 0.42, 43.56], [-8.73, 1.77, 42.95], [-6.83, 0.42, 42.33], [-11.25, 4.51, 41.7], [-9.33, 3.15, 41.08], [-7.42, 4.51, 40.46], [-11.85, 0.41, 39.83], [-9.95, 1.77, 39.22], [-8.05, 0.42, 38.6], [-6.14, 1.77, 37.99], [-10.58, 3.17, 37.37], [-8.66, 4.51, 36.74], [-6.74, 3.15, 36.12], [-11.18, 1.73, 35.51], [-9.24, 0.43, 34.92], [-7.39, 1.8, 34.22], [-11.81, 3.23, 33.75], [-9.91, 4.58, 33.05], [-8.04, 3.16, 32.31], [-12.25, 1.44, 32.36], [-10.7, 0.19, 31.21], [-9.21, 1.88, 30.68]], "relaxed_positions_A": [[-7.94, 0.92, 6.8], [-9.53, 1.83, 8.36], [-7.94, 0.92, 9.91], [-9.52, 1.83, 12.96], [-7.94, 0.92, 14.52], [-9.52, 1.83, 16.08], [-7.94, 0.92, 19.17], [-9.52, 1.83, 20.72], [-7.94, 0.92, 22.28], [-9.53, 1.83, 25.35], [-7.92, 0.92, 26.88], [-9.48, 1.86, 28.46], [-9.53, 3.67, 6.8], [-11.11, 4.58, 8.36], [-9.53, 3.67, 9.91], [-11.11, 4.58, 12.96], [-9.52, 3.67, 14.52], [-11.11, 4.58, 16.08], [-9.52, 3.67, 19.17], [-11.11, 4.58, 20.72], [-9.52, 3.67, 22.28], [-11.13, 4.58, 25.34], [-9.52, 3.68, 26.88], [-11.11, 4.55, 28.42], [-4.76, 0.92, 6.8], [-6.35, 1.83, 8.36], [-4.76, 0.92, 9.91], [-6.35, 1.83, 12.96], [-4.76, 0.92, 14.52], [-6.35, 1.83, 16.08], [-4.76, 0.92, 19.17], [-6.35, 1.83, 20.72], [-4.76, 0.92, 22.28], [-6.36, 1.83, 25.31], [-4.76, 0.92, 26.86], [-6.34, 1.83, 28.43], [-6.35, 3.67, 6.8], [-7.94, 4.58, 8.36], [-6.35, 3.67, 9.91], [-7.94, 4.58, 12.96], [-6.35, 3.67, 14.52], [-7.94, 4.58, 16.08], [-6.35, 3.67, 19.17], [-7.94, 4.58, 20.72], [-6.35, 3.67, 22.28], [-7.94, 4.59, 25.32], [-6.36, 3.67, 26.87], [-7.93, 4.59, 28.44], [-1.59, 0.92, 6.8], [-3.18, 1.83, 8.36], [-1.59, 0.92, 9.91], [-3.17, 1.83, 12.96], [-1.59, 0.92, 14.52], [-3.17, 1.83, 16.08], [-1.59, 0.92, 19.17], [-3.17, 1.83, 20.72], [-1.59, 0.92, 22.28], [-3.16, 1.82, 25.32], [-1.58, 0.9, 26.9], [-3.18, 1.81, 28.41], [-3.18, 3.67, 6.8], [-4.76, 4.58, 8.36], [-3.18, 3.67, 9.91], [-4.76, 4.58, 12.96], [-3.17, 3.67, 14.52], [-4.76, 4.58, 16.08], [-3.17, 3.67, 19.17], [-4.76, 4.58, 20.72], [-3.17, 3.67, 22.28], [-4.76, 4.57, 25.31], [-3.19, 3.65, 26.88], [-4.78, 4.6, 28.41], [-11.11, 0.92, 6.8], [-0.0, 1.83, 8.36], [-11.11, 0.92, 9.91], [0.0, 1.83, 12.96], [-11.11, 0.92, 14.52], [0.0, 1.83, 16.08], [-11.11, 0.92, 19.17], [0.0, 1.83, 20.72], [-11.11, 0.92, 22.28], [-12.69, 1.82, 25.35], [-11.11, 0.91, 26.92], [-0.01, 1.82, 28.48], [-0.0, 3.67, 6.8], [-1.59, 4.58, 8.36], [-0.0, 3.67, 9.91], [-1.59, 4.58, 12.96], [0.0, 3.67, 14.52], [-1.59, 4.58, 16.08], [0.0, 3.67, 19.17], [-1.59, 4.58, 20.72], [0.0, 3.67, 22.28], [-1.58, 4.57, 25.35], [-0.01, 3.65, 26.91], [-1.63, 4.56, 28.5], [-0.44, 3.16, 54.66], [-5.09, 1.31, 53.4], [-2.97, 0.37, 53.72], [-1.2, 1.78, 52.92], [-5.58, 3.25, 52.15], [-3.67, 4.7, 51.75], [-1.84, 3.16, 51.03], [-12.6, 4.47, 50.43], [-4.31, 0.43, 49.76], [-2.42, 1.78, 49.16], [-0.52, 0.43, 48.54], [-4.95, 4.53, 47.93], [-3.05, 3.17, 47.31], [-1.13, 4.51, 46.69], [-5.56, 0.41, 46.06], [-3.65, 1.77, 45.44], [-1.73, 0.42, 44.82], [-12.53, 1.78, 44.2], [-4.27, 3.18, 43.58], [-2.36, 4.53, 42.97], [-0.46, 3.17, 42.35], [-4.88, 1.76, 41.73], [-2.97, 0.41, 41.11], [-1.06, 1.77, 40.48], [-5.49, 3.17, 39.86], [-3.59, 4.53, 39.24], [-1.68, 3.18, 38.63], [-12.47, 4.53, 38.01], [-4.22, 0.42, 37.39], [-2.29, 1.76, 36.77], [-0.38, 0.41, 36.15], [-4.83, 4.52, 35.51], [-2.9, 3.17, 34.92], [-1.04, 4.54, 34.28], [-5.46, 0.48, 33.69], [-3.56, 1.85, 33.01], [-1.68, 0.42, 32.39], [-5.88, 4.2, 32.26], [-4.22, 3.05, 31.13], [-2.39, 4.45, 30.64], [-6.79, 0.41, 54.66], [-11.44, 4.06, 53.4], [-9.32, 3.12, 53.72], [-7.55, 4.53, 52.92], [-11.93, 0.5, 52.15], [-10.02, 1.95, 51.75], [-8.19, 0.41, 51.03], [-6.25, 1.72, 50.43], [-10.66, 3.18, 49.76], [-8.77, 4.53, 49.16], [-6.86, 3.18, 48.54], [-11.3, 1.78, 47.93], [-9.4, 0.42, 47.31], [-7.48, 1.76, 46.69], [-11.91, 3.16, 46.06], [-10.0, 4.52, 45.44], [-8.08, 3.17, 44.82], [-6.18, 4.53, 44.2], [-10.62, 0.43, 43.58], [-8.71, 1.78, 42.97], [-6.81, 0.42, 42.35], [-11.23, 4.51, 41.73], [-9.32, 3.16, 41.11], [-7.41, 4.52, 40.48], [-11.84, 0.42, 39.86], [-9.94, 1.78, 39.24], [-8.03, 0.43, 38.63], [-6.12, 1.78, 38.01], [-10.57, 3.17, 37.39], [-8.64, 4.51, 36.77], [-6.73, 3.16, 36.15], [-11.17, 1.74, 35.54], [-9.23, 0.44, 34.94], [-7.38, 1.81, 34.26], [-11.79, 3.24, 33.77], [-9.9, 4.59, 33.08], [-8.04, 3.17, 32.34], [-12.26, 1.48, 32.36], [-10.72, 0.19, 31.22], [-9.21, 1.86, 30.73]], "largest_force_eV_per_A": 0.071}, "notes_on_the_results": {"warnings": ["Alone, the slab of CuAlSe₂ has rearranged, moving an atom of Cu by 1.3 Å. Its bare levels are that slab's, and the work is measured against it."]}, "run_times": ["structure search with the learned potential PET-MAD and D3 (176 atoms): 223 s on 16 vCPUs (Intel Xeon).", "r²SCAN+rVV10 potentials and edges of a bulk crystal in our DFT code, 2 runs (6 to 8 atoms): 5 to 7 s each on 16 vCPUs (AMD EPYC, Intel Xeon).", "HSE06 band edges of a bulk crystal in our DFT code, 2 runs (6 to 8 atoms): 6 to 10 s each on 16 vCPUs (AMD EPYC).", "r²SCAN+rVV10 relaxation of a slab in our DFT code, 5 runs (80 to 176 atoms): 65 to 1,234 s each on 16 vCPUs (AMD EPYC, Intel Xeon).", "r²SCAN+rVV10 single point of a slab in our DFT code, 5 runs (80 to 176 atoms): 53 to 329 s each on 16 vCPUs (Intel Xeon)."]}